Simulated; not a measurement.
{"property": "how strain changes a point defect's energies", "host": "monoclinic HfO2", "formula": "HfO2", "defect": "N on a site of O paired with Si on a site of Hf", "symbol": "N_O–Si_Hf", "method": "Plane-wave PAW DFT, in a supercell of 144 sites with one k-point away from Γ, Gaussian smearing of 0.01 eV and no symmetry, at 0 K and without vibrations, dispersion or spin–orbit coupling. Each charge starts from its own lowest site, structure and spin, which a search of many sites, rebonded shapes and random moves had found in r²SCAN and HSE06, without strain and with an older build. HSE06 relaxed the atoms to 0.005 eV/Å without strain, and to 0.01 at each strain of the series. DD-r²SCAN and r²SCAN each moved the atoms again, without strain. Each method has its own lattice and elastic constants, and its cutoff's middle is 510 eV in HSE06, 570 eV in DD-r²SCAN and 570 eV in r²SCAN. DD-r²SCAN is a dielectric-dependent global hybrid on r²SCAN, whose 22.0% of exact exchange is the inverse of r²SCAN's optical permittivity. Each relaxed cell was searched for lower electronic states, with an open shell's net spin held. A strained one starts from the unstrained structure and magnetic order, so another form may come lower under strain. Dipoles come from the stress less the perfect supercell's, averaged over the defect's own symmetry. Charged formation energies have Kumagai and Oba's correction, with r²SCAN's static permittivity and its slope in the strain. Their dipoles take the band edge's own slope, in place of the program's estimated offset.", "known_error": "Against measurements, and as a share of their mean size, HSE06 missed the volumes of 12 dopants in Si, Ge, GaAs and diamond by 20% on average, the pressure shifts of 16 levels in Si, Ge, GaAs and InP by 19%, and the traceless dipoles of 6 defects in Si and diamond by 26%, with every clear sign right. Most of those levels' shifts are largely the band's own. No other host was checked, and so no oxide or nitride.", "definitions": "Strain and stress are positive in tension. The conventional cell's a lies along x and its b in the plane of x and y, and tensors are listed as xx, yy, zz, yz, xz and xy. The elastic dipole is minus the formation energy's slope in the strain, with the atoms' chemical potentials fixed. The relaxation volume is that energy's slope in the pressure, where 1 Å³ is 6.24 meV/GPa. It's the crystal's change of volume at a fixed number of sites. An atom's listed neighbours are only its nearest, and may leave out bonds that are over about a tenth longer. A charged defect's values depend on where its electrons go, and have the Fermi level tied to the valence band's top unless they name the conduction band. Where a strain splits either edge, dipoles and slopes take its mean, while the series takes the highest valence state and the lowest conduction one. Under biaxial strain the crystal is a film on the named plane with a free face, and under uniaxial stress a bar along the named direction with free sides, both by linear elasticity. The values hold only for the printed form and its copies under the host's symmetry. Any form on an unlike site or along an unlike bond wasn't strained, though it can lie close in energy and have slopes of the other sign.", "notes": ["By the search it can also take the charge -3, -2, +4 and +5, at which it wasn't strained.", "All the methods share a supercell and k-point that needn't have the host's symmetry. Where an unpaired electron has nearly equal orbitals to choose from, that can pick one or turn the dipole."], "host_crystal": {"space_group": "P2_1/c", "a_b_c_Å": {"HSE06": [5.127, 5.174, 5.302], "DD-r²SCAN": [5.102, 5.164, 5.274], "r²SCAN": [5.113, 5.182, 5.295]}, "β_in_HSE06_degrees": 99.6, "volume_per_atom_Å3": {"HSE06": 11.56, "DD-r²SCAN": 11.42, "r²SCAN": 11.53}, "bulk_modulus_GPa": {"HSE06": 209, "DD-r²SCAN": 202, "r²SCAN": 195}, "elastic_constants_in_HSE06_GPa": {"C11": 358, "C12": 180, "C13": 107, "C15": 45, "C22": 421, "C23": 174, "C25": -9, "C33": 305, "C35": 2, "C44": 97, "C46": -11, "C55": 101, "C66": 141}, "band_gap_eV": {"HSE06": 5.72, "DD-r²SCAN": 6.59, "r²SCAN": 4.59}, "gap_under_pressure_meV_per_GPa": {"HSE06": 0.4, "DD-r²SCAN": 7.8, "r²SCAN": 5.4}, "dipole_to_add_per_unit_charge_for_the_conduction_band_in_HSE06_eV": [0.9, 1.7, -2.1, 0.0, -2.7, 0.0]}, "states": [{"charge": 3, "net_spin_μB": 0, "structure_in_HSE06": {"point_group_within_0.1_Å": "1", "in_words": "One N lies between the sites, with 2 O at 1.40 to 1.43 Å and 1 Si at 1.81 Å. One Si has 4 O at 1.71 to 1.80 Å and 1 N at 1.81 Å, and lies 0.75 Å from a site of Hf, which in the perfect crystal has 7 neighbours at a mean 2.15 Å. A site of O, which in the perfect crystal has 3 neighbours at a mean 2.08 Å, is empty, with 2 Hf at 2.23 to 2.26 Å and 1 Si at 2.66 Å from its middle. The host's other largest moves are O by 0.36 Å.", "nearest_atoms_Å": ["N -0.32 0.62 -0.15", "Si 1.39 0.16 0.26", "O -0.67 1.65 0.73", "O -0.25 1.15 -1.47", "O 1.43 -1.06 1.45", "O 2.22 1.31 -0.73", "O 1.71 -1.08 -0.95", "O 1.74 1.26 1.65", "Hf -1.86 -0.05 -2.07", "Hf -2.36 -2.44 0.70"]}, "Bader_charges_and_volumes_in_HSE06": "N -0.40 e and 10.9 Å³; Si +3.26 e and 2.9 Å³; the perfect host's Hf +2.77 e and 9.8 Å³; the perfect host's O -1.39 e and 12.5 Å³", "elastic_dipole_eV": {"HSE06": [0.6, -0.7, -3.9, -3.7, 2.8, 0.9], "DD-r²SCAN": [-0.9, -1.1, -6.9, -3.7, 3.3, 0.6], "r²SCAN": [0.3, -0.4, -5.6, -3.4, 3.0, 0.6]}, "relaxation_volume_Å3": {"HSE06": -1.7, "DD-r²SCAN": -3.8, "r²SCAN": -2.9}, "relaxation_volume_with_the_Fermi_level_at_the_conduction_band_Å3": {"HSE06": -1.5, "DD-r²SCAN": -0.1, "r²SCAN": -0.3}, "slopes_of_the_formation_energy": {"meV_per_%_of_biaxial_strain": {"(0 0 1)": {"HSE06": -25, "DD-r²SCAN": -36, "r²SCAN": -43}}, "meV_per_%_of_strain_under_uniaxial_stress": {"[1 0 0]": {"HSE06": -1, "DD-r²SCAN": 16, "r²SCAN": 6}}}}, {"charge": 2, "net_spin_μB": 1, "structure_in_HSE06": {"point_group_within_0.04_Å": "1", "in_words": "One N lies between the sites, with 1 O at 1.35 Å, 1 Si at 1.82 Å and 1 Hf at 2.22 Å. One Si has 4 O at 1.71 to 1.78 Å and 1 N at 1.82 Å, and lies 0.60 Å from a site of Hf, which in the perfect crystal has 7 neighbours at a mean 2.15 Å. A site of O, which in the perfect crystal has 3 neighbours at a mean 2.08 Å, is empty, with 2 Hf at 2.25 to 2.27 Å and 1 Si at 2.54 Å from its middle. The host's other largest moves are O by 0.41 Å and O by 0.34 Å. The largest moments, in μB, are 0.65 on N and 0.19 on O.", "nearest_atoms_Å": ["N -0.09 0.06 -0.63", "Si 1.04 0.68 0.66", "O -0.02 0.91 -1.69", "O -0.24 1.75 1.03", "O 1.43 -0.79 1.46", "O 2.12 1.39 -0.49", "O 1.94 1.48 1.97", "Hf -1.78 -0.12 -2.05", "Hf -2.25 -2.40 0.78"]}, "Bader_charges_and_volumes_in_HSE06": "N -0.63 e and 12.1 Å³; Si +3.28 e and 2.9 Å³", "elastic_dipole_eV": {"HSE06": [-2.6, 5.6, 8.1, 5.9, 1.5, 9.4], "DD-r²SCAN": [-4.1, 4.8, 5.8, 6.4, 2.2, 9.5], "r²SCAN": [-3.1, 5.1, 6.2, 6.1, 1.9, 9.1]}, "relaxation_volume_Å3": {"HSE06": 2.5, "DD-r²SCAN": 0.8, "r²SCAN": 1.5}, "relaxation_volume_with_the_Fermi_level_at_the_conduction_band_Å3": {"HSE06": 2.6, "DD-r²SCAN": 3.3, "r²SCAN": 3.2}, "slopes_of_the_formation_energy": {"meV_per_%_of_biaxial_strain": {"(0 0 1)": {"HSE06": 49, "DD-r²SCAN": 54, "r²SCAN": 44}}, "meV_per_%_of_strain_under_uniaxial_stress": {"[1 0 0]": {"HSE06": 64, "DD-r²SCAN": 75, "r²SCAN": 66}}}}, {"charge": -1, "net_spin_μB": 0, "structure_in_HSE06": {"point_group_within_0.1_Å": "1", "in_words": "One N has 1 Si at 1.75 Å and 3 Hf at 2.23 to 2.31 Å, and lies 0.44 Å from a site of O, which in the perfect crystal has 4 neighbours at a mean 2.20 Å. One Si has 3 O at 1.66 to 1.69 Å and 1 N at 1.75 Å, and lies 0.75 Å from a site of Hf, which in the perfect crystal has 7 neighbours at a mean 2.15 Å. The host's other largest moves are O by 0.39 Å and O by 0.31 Å.", "nearest_atoms_Å": ["N 0.81 0.26 -0.22", "Si -0.80 -0.26 0.22", "O -1.49 0.76 1.32", "O -1.41 0.22 -1.26", "O -1.84 -1.60 0.29", "Hf 1.77 1.79 1.09", "Hf 0.09 1.50 -1.98", "Hf 2.19 -1.12 -1.45"]}, "Bader_charges_and_volumes_in_HSE06": "N -2.02 e and 15.2 Å³; Si +3.21 e and 3.5 Å³", "elastic_dipole_eV": {"HSE06": [2.5, -2.4, 6.7, -0.2, 3.1, -2.4], "DD-r²SCAN": [3.7, -3.0, 9.4, -0.2, 2.7, -2.5], "r²SCAN": [3.3, -2.9, 8.4, -0.2, 2.9, -2.3]}, "relaxation_volume_Å3": {"HSE06": 2.6, "DD-r²SCAN": 4.5, "r²SCAN": 4.0}, "relaxation_volume_with_the_Fermi_level_at_the_conduction_band_Å3": {"HSE06": 2.5, "DD-r²SCAN": 3.3, "r²SCAN": 3.1}, "slopes_of_the_formation_energy": {"meV_per_%_of_biaxial_strain": {"(0 0 1)": {"HSE06": 72, "DD-r²SCAN": 91, "r²SCAN": 85}}, "meV_per_%_of_strain_under_uniaxial_stress": {"[1 0 0]": {"HSE06": -11, "DD-r²SCAN": -29, "r²SCAN": -23}}}}], "levels": [{"transition": "(+3/+2)", "above_the_valence_band_eV": {"HSE06": 2.16, "DD-r²SCAN": 2.42, "r²SCAN": 1.22}, "growth_of_its_distance_from_the_valence_band_meV_per_GPa": {"HSE06": 26, "DD-r²SCAN": 29, "r²SCAN": 27}, "growth_of_its_distance_from_the_conduction_band_meV_per_GPa": {"HSE06": -26, "DD-r²SCAN": -22, "r²SCAN": -22}}, {"transition": "(+2/-1)", "notes": ["These charges' lowest forms are different centres, on unlike sites, along unlike axes or with their parts exchanged. So this level and its shifts hold only if the defect can move from one to the other."], "above_the_valence_band_eV": {"HSE06": 2.18, "DD-r²SCAN": 2.6, "r²SCAN": 1.37}, "growth_of_its_distance_from_the_valence_band_meV_per_GPa": {"HSE06": 0, "DD-r²SCAN": 8, "r²SCAN": 5}, "growth_of_its_distance_from_the_conduction_band_meV_per_GPa": {"HSE06": 0, "DD-r²SCAN": 0, "r²SCAN": 0}}], "agreement_of_the_methods": "Each of the defect's volumes and slopes has 3 methods. Of the 15 that aren't close to zero, they differ on the sign of 1 (the uniaxial slope for the charge +3 on [1 0 0]), and their range is a median 42% of the largest size. They agree on the order of the charges' volumes.", "series_in_HSE06": {"hydrostatic_pressure": {"volume_change_%": [-1.5, 0.0, 1.5], "pressure_GPa": [3.05, 0.0, -3.16], "band_gap_eV": [5.732, 5.718, 5.723], "charge_+3": {"change_in_formation_energy_meV": [-52, 0, 3], "the_same_at_the_conduction_band_meV": [-11, 0, 17], "mean_distance_from_N_to_its_2_nearest_O_Å": [1.409, 1.411, 1.414], "mean_distance_from_Si_to_its_4_nearest_O_Å": [1.746, 1.752, 1.757]}, "charge_+2": {"change_in_formation_energy_meV": [29, 0, -76], "the_same_at_the_conduction_band_meV": [57, 0, -67], "mean_distance_from_N_to_its_1_nearest_O_Å": [1.353, 1.353, 1.354], "mean_distance_from_Si_to_its_4_nearest_O_Å": [1.731, 1.733, 1.735]}, "charge_-1": {"change_in_formation_energy_meV": [64, 0, -38], "mean_distance_from_N_to_its_1_nearest_Si_Å": [1.753, 1.754, 1.756], "mean_distance_from_Si_to_its_3_nearest_O_Å": [1.674, 1.674, 1.675]}, "(+3/+2)_above_the_valence_band_eV": [2.238, 2.156, 2.077], "(+2/-1)_between_different_centres_above_the_valence_band_eV": [2.189, 2.178, 2.19], "notes": ["At -1.5%, the two levels of the charge +2 are in reverse order, so these forms give it no stable range there, though another of its centres might."]}, "biaxial_strain_on_(0 0 1)": {"strain_%": [-2.0, -1.0, 0.0, 1.0, 2.0], "stress_GPa": [-8.91, -4.41, 0.0, 4.24, 8.28], "volume_change_per_unit_strain": 1.08, "band_gap_eV": [5.882, 5.782, 5.718, 5.67, 5.63], "rise_of_the_valence_top_beyond_its_mean_slope_meV": [-37, -8, 0, -7, -28], "charge_+3": {"change_in_formation_energy_meV": [-91, -7, 0, -57, -168], "the_same_at_the_conduction_band_meV": [400, 184, 0, -202, -432], "mean_distance_from_N_to_its_2_nearest_O_Å": [1.409, 1.41, 1.411, 1.413, 1.415], "mean_distance_from_Si_to_its_4_nearest_O_Å": [1.748, 1.75, 1.752, 1.753, 1.754]}, "charge_+2": {"change_in_formation_energy_meV": [-262, -88, 0, 11, -51], "the_same_at_the_conduction_band_meV": [65, 39, 0, -86, -228], "mean_distance_from_N_to_its_1_nearest_O_Å": [1.355, 1.354, 1.353, 1.353, 1.352], "mean_distance_from_Si_to_its_4_nearest_O_Å": [1.725, 1.73, 1.733, 1.736, 1.737]}, "charge_-1": {"change_in_formation_energy_meV": [-204, -90, 0, 57, 78], "mean_distance_from_N_to_its_1_nearest_Si_Å": [1.738, 1.746, 1.754, 1.759, 1.763], "mean_distance_from_Si_to_its_3_nearest_O_Å": [1.672, 1.673, 1.674, 1.674, 1.672]}, "(+3/+2)_above_the_valence_band_eV": [1.985, 2.075, 2.156, 2.224, 2.273], "(+2/-1)_between_different_centres_above_the_valence_band_eV": [2.197, 2.177, 2.178, 2.193, 2.221], "notes": ["At +1% and +2%, the two levels of the charge +2 are in reverse order, so these forms give it no stable range there, though another of its centres might."]}, "uniaxial_stress_along_[1 0 0]": {"strain_%": [-1.0, 0.0, 1.0], "stress_GPa": [-2.48, 0.0, 2.59], "volume_change_per_unit_strain": 0.49, "band_gap_eV": [5.737, 5.718, 5.7], "charge_+3": {"change_in_formation_energy_meV": [-3, 0, -13], "the_same_at_the_conduction_band_meV": [53, 0, -68], "mean_distance_from_N_to_its_2_nearest_O_Å": [1.412, 1.411, 1.411], "mean_distance_from_Si_to_its_4_nearest_O_Å": [1.752, 1.752, 1.751]}, "charge_+2": {"change_in_formation_energy_meV": [-68, 0, 55], "the_same_at_the_conduction_band_meV": [-30, 0, 19], "mean_distance_from_N_to_its_1_nearest_O_Å": [1.354, 1.353, 1.353], "mean_distance_from_Si_to_its_4_nearest_O_Å": [1.732, 1.733, 1.735]}, "charge_-1": {"change_in_formation_energy_meV": [15, 0, -8], "mean_distance_from_N_to_its_1_nearest_Si_Å": [1.751, 1.754, 1.756], "mean_distance_from_Si_to_its_3_nearest_O_Å": [1.674, 1.674, 1.674]}, "(+3/+2)_above_the_valence_band_eV": [2.092, 2.156, 2.224], "(+2/-1)_between_different_centres_above_the_valence_band_eV": [2.205, 2.178, 2.157], "notes": ["At +1%, the two levels of the charge +2 are in reverse order, so these forms give it no stable range there, though another of its centres might."]}}, "run_times": ["HSE06 relaxation and search for lower states of the perfect supercell, in the DFT code (144 atoms): 42 s on one H200.", "HSE06 relaxation and search for lower states, in the DFT code, 3 runs (144 atoms): 38 to 43 s each on one H100.", "HSE06 relaxations and searches for lower states under strain of the perfect supercell, in the DFT code, 2 runs (144 atoms): 76 to 92 s each on one H200.", "HSE06 relaxations and searches for lower states under strain of the perfect supercell, in the DFT code (144 atoms): 138 s on one H100.", "HSE06 relaxations and searches for lower states under strain, in the DFT code, 3 runs (144 atoms): 273 to 358 s each on one H100.", "DD-r²SCAN relaxation and search for lower states of the perfect supercell, in the DFT code (144 atoms): 56 s on one H200.", "DD-r²SCAN relaxation and search for lower states, in the DFT code, 3 runs (144 atoms): 53 to 84 s each on one H100.", "r²SCAN relaxation and search for lower states of the perfect supercell, in the DFT code (144 atoms): 178 s on 16 vCPUs (AMD EPYC).", "r²SCAN relaxation and search for lower states, in the DFT code, 3 runs (144 atoms): 204 to 473 s each on 16 vCPUs (AMD EPYC, AMD EPYC 9755, Intel Xeon)."]}